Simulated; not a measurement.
{"property": "energy of slip along a plane", "host": "InN", "host_structure": "wurtzite", "slip": "slip by 1/3[1 -1 0 0] on (0 0 0 1), in the glide set", "condition": "2×10²⁰ free holes per cm³", "series": ["The slip by 1/3[1 -1 0 0] on (0 0 0 1), in the glide set in wurtzite InN, by free carriers"], "definition": "It's the generalised stacking-fault energy: the excess over the perfect crystal, for each unit of area, as the crystal above a plane slips on that below. Its highest value is the unstable fault energy, and isn't a dislocation's Peierls barrier. On the straight path the atoms and the cell relax only along the normal. No atom relaxes along the vector, and the plane keeps its smallest cell, so a lower route may exist. Where the plane has unlike gaps between its layers of atoms, the curve is for one of them, which the structure shows. The carriers have a uniform background of opposite charge in place of dopants, in the neutral crystal's lattice. The smearing weakens their binding, and a deep level can draw only on the carriers of this short cell.", "method": "r²SCAN, with plane waves and PAW, in a leaning periodic cell of 16 atoms with no vacuum, and one slip plane in its 23 Å. The learned potential PET-MAD mapped 77 shifts, up to 0.7 Å to either side of the straight path, in the unstrained neutral crystal. It found no route over 4% lower, and r²SCAN's top fell by under 2% when it was shaken and freed sideways. The plane waves faded out smoothly about a cutoff of 510 eV, with Gaussian smearing of 0.1 eV, and energies are taken to zero width. It was relaxed on 10×10×1 k-points, and its energy is on 23×23×2. The DFT code's search for lower electronic states ran on each final structure, and included magnetic ones. HSE06, PBEsol and LDA repeated the highest points and the end as single points on r²SCAN's structures, at 480, 480 and 480 eV. The structures were scaled by 0.998 for PBEsol and 0.988 for LDA, which brings the pure host to that functional's own volume. HSE06 took the coarser mesh, and its energies add r²SCAN's change from that to the finer one. There is no spin–orbit coupling, and no vibration or temperature. Neighbours are listed out to 2.64 Å, or to 1.22 times the nearest one's distance if that is more.", "known_errors": "The energy of slip hasn't been checked against measurements. Cells half as long again moved six curves' tops by 0.3% on average. A search on a wider grid, with about four times the points, found no lower unbroken path for any of 20 curves drawn at random. The effect of strain or of carriers hasn't been checked against measurements.", "doubts": ["Some of these results are doubtful; see the notes after them."], "geometry_r2SCAN": {"vector_in_the_printed_cells_ang": [0.0, 2.048, 0.0], "its_length_ang": 2.048, "gap_between_the_atomic_planes_ang": 0.69}, "straight_path": {"highest_energy_mJ_per_m2": {"r2SCAN": 1430, "HSE06": 1436, "PBEsol": 1371, "LDA": 1465}, "agreement": "The methods agree on the sign. They span 94, or 7% of their mean size.", "its_share_of_the_vector": 0.5, "steepest_slope_r2SCAN_GPa": 22.28, "curve_r2SCAN": {"share_of_the_vector": [0.1, 0.2, 0.3, 0.4, 0.5, 0.6, 0.7, 0.8, 0.9, 1.0], "energy_mJ_per_m2": [237, 679, 1078, 1337, 1430, 1354, 1112, 733, 310, 82.9], "restoring_stress_GPa": [19.5, 21.78, 16.48, 8.68, 0.4, -7.86, -15.56, -20.84, -18.67, 0.0], "expansion_along_the_normal_ang": [0.04, 0.12, 0.2, 0.25, 0.27, 0.25, 0.21, 0.15, 0.08, 0.04], "shortest_distance_across_the_plane_ang": ["N–In 2.09", "N–In 2.05", "N–In 2.03", "N–In 2.02", "N–In 2.02", "N–In 2.02", "N–In 2.03", "N–In 2.05", "N–In 2.09", "N–In 2.17"]}, "at_the_highest_point_r2SCAN": {"on_the_coarser_mesh_mJ_per_m2": 1430, "nearest_inequivalent_atoms": [{"element": "N", "height_ang": -3.31, "neighbours_ang": "4 In at 2.164", "bader_charge_e": -1.54}, {"element": "In", "height_ang": -2.61, "neighbours_ang": "1 N at 2.133, 3 N at 2.165", "bader_charge_e": 1.58}, {"element": "N", "height_ang": -0.48, "neighbours_ang": "2 In at 2.016, 1 In at 2.133", "bader_charge_e": -1.5}, {"element": "In", "height_ang": 0.48, "neighbours_ang": "2 N at 2.016, 1 N at 2.157", "bader_charge_e": 1.48}, {"element": "N", "height_ang": 2.64, "neighbours_ang": "1 In at 2.157, 3 In at 2.170", "bader_charge_e": -1.54}, {"element": "In", "height_ang": 3.35, "neighbours_ang": "1 N at 2.155, 3 N at 2.170", "bader_charge_e": 1.54}], "cell_ang": [[3.548, 0.0, 0.0], [1.774, 3.072, 0.0], [0.0, 1.024, 23.154]], "atoms_ang": ["In 1.774 1.024 0.294", "N 1.774 1.024 2.456", "In 3.548 2.048 3.158", "N 3.548 2.048 5.321", "In 1.774 1.024 6.023", "N 1.774 1.024 8.185", "In 3.548 2.048 8.888", "N 3.548 2.048 11.021", "In 1.774 2.048 11.979", "N 1.774 2.048 14.135", "In 3.548 3.072 14.853", "N 3.548 3.072 17.008", "In 1.774 2.048 17.719", "N 1.774 2.048 19.876", "In 3.548 3.072 20.584", "N 3.548 3.072 22.744"]}}, "energy_at_the_straight_path's_end_mJ_per_m2": {"r2SCAN": 82.9, "HSE06": 99.7, "PBEsol": 67.9, "LDA": 68.1}, "perfect_crystal_r2SCAN": {"space_group": "P6_3mc (186)", "unstrained_cell_to_which_the_indices_refer": {"a_ang": 3.548, "b_ang": 3.548, "c_ang": 5.722, "alpha": 90.0, "beta": 90.0, "gamma": 120.0}, "bulk_modulus_at_fixed_shape_and_sites_GPa": 140, "unstrained_gap_eV": 0.08, "atoms": [{"element": "In", "neighbours_ang": "3 N at 2.161, 1 N at 2.171", "bader_charge_e": 1.56}, {"element": "N", "neighbours_ang": "3 In at 2.161, 1 In at 2.171", "bader_charge_e": -1.55}]}, "notes_on_the_results": {"doubts": ["In HSE06 the DFT code warned of gap_may_close. That is a numerical caution on a cell with little or no gap, and not a finding."]}, "run_times": ["r²SCAN relaxation of the perfect crystal, in the DFT code (4 atoms): 14 s on 8 vCPUs (AMD EPYC).", "a search of paths of slip on the learned potential PET-MAD (8 atoms): 15 s on 16 vCPUs (AMD EPYC).", "r²SCAN single points of the perfect crystal, in the DFT code (16 atoms): 68 s on 8 vCPUs (AMD EPYC 9755).", "r²SCAN relaxations and single points along a slip, in the DFT code, 2 runs (16 atoms): 462 to 1,963 s each on 16 vCPUs (Intel Xeon 6975P-C).", "HSE06 single points on r²SCAN's structures, in the DFT code (16 atoms): 442 s on 16 vCPUs (AMD EPYC 9755).", "PBEsol search for the perfect crystal's volume, in the DFT code (4 atoms): 5 s on 8 vCPUs (AMD EPYC).", "PBEsol single points on r²SCAN's structures, in the DFT code (16 atoms): 163 s on 16 vCPUs (AMD EPYC 9755).", "LDA search for the perfect crystal's volume, in the DFT code (4 atoms): 6 s on 8 vCPUs (AMD EPYC).", "LDA single points on r²SCAN's structures, in the DFT code (16 atoms): 141 s on 16 vCPUs (AMD EPYC 9755)."]}